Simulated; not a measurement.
{"series": "Paramagnetic pairs with P on a site of Si in 4H-SiC, at the charge 0", "what_changes": "its partner (a small v is a vacancy)", "about": "These values are gathered from the members' own records, and the series may have further members that aren't given here. A pair of members is compared in the methods that have both. The methods disagree on it if two put it in opposite orders, each by more than any stated margin, and it's otherwise too close to tell if one is within that margin. Signs are counted likewise. A percentage is null where the mean size is within the margin. Agreement between methods doesn't show that they're right.", "quantities": [{"quantity": "the principal hyperfine coupling of ¹³C, for the shell and along the axis where it's largest in HSE06, in MHz", "methods_and_checks": ["These are calculated by DFT in VASP, in HSE06, a dielectric-dependent PBE0, r²SCAN and PBEsol, all at HSE06's static structure, with no spin–orbit coupling. Even in the hybrids, a small isotropic part can be off by tens of per cent or more for that reason, as each record's tests on radicals show. Each cell has one k-point. For the same spin density a coupling goes as 1/S. Against measured couplings, HSE06's median error in size was 7% for nuclei other than transition-metal guests' own, which passed our check, and 39% for those, which missed it: d³ and d⁵ ions were too small, and the d⁷ and d⁸ ions of Co, Ni and Cu too large."], "members": [{"member": "Be_Si, S = 1/2", "note": "on the hexagonal site of Si and the quasi-cubic site of Si", "HSE06": 174.0, "DD-PBE0": 159.0, "r²SCAN": 210.0, "PBEsol": 124.0}, {"member": "C_Si, S = 1/2", "note": "on the quasi-cubic site of Si and the quasi-cubic site of Si; never the lowest charge", "HSE06": 247.0, "DD-PBE0": 226.0, "r²SCAN": 306.0, "PBEsol": 176.0}, {"member": "C_i, S = 1/2", "note": "on the hexagonal site of Si", "HSE06": 127.0, "DD-PBE0": 119.0, "r²SCAN": 169.0, "PBEsol": 102.0}, {"member": "Mg_Si, S = 1/2", "note": "on the quasi-cubic site of Si and the quasi-cubic site of Si", "HSE06": 153.0, "DD-PBE0": 135.0, "r²SCAN": 178.0, "PBEsol": 95.4}, {"member": "O_i, S = 1/2", "note": "on the hexagonal site of Si; never the lowest charge. In PBEsol this coupling differs between the one k-point and a mesh by 16% of the larger.", "HSE06": 77.7, "DD-PBE0": 73.4, "r²SCAN": 81.0, "PBEsol": 61.5}, {"member": "Ti_Si, S = 1/2", "note": "on the quasi-cubic site of Si and the quasi-cubic site of Si; the PAW file's error in its metal's a is large", "HSE06": -15.1, "DD-PBE0": -14.4, "r²SCAN": -12.9, "PBEsol": -11.8}, {"member": "V_Si, S = 1", "note": "on the quasi-cubic site of Si and the quasi-cubic site of Si", "HSE06": -14.6, "DD-PBE0": -14.0, "r²SCAN": -12.5, "PBEsol": -13.0}, {"member": "v_C, S = 1/2", "note": "on the quasi-cubic site of C and the quasi-cubic site of Si", "HSE06": 42.9, "DD-PBE0": 42.1, "r²SCAN": 47.1, "PBEsol": 40.4}, {"member": "v_Si, S = 3/2", "note": "on the hexagonal site of Si and the quasi-cubic site of Si; another state is close", "HSE06": 81.1, "DD-PBE0": 76.8, "r²SCAN": 96.1, "PBEsol": 67.5}], "agreement": {"margin": 1.0, "all methods": {"on_each_member's_sign": {"agree": 9, "disagree": 0}, "on_each_pair's_order": {"agree": 34, "disagree": 1, "too_close_to_tell": 1}}, "DD-PBE0 against HSE06": {"on_each_member's_sign": {"agree": 9, "disagree": 0}, "on_each_pair's_order": {"agree": 35, "disagree": 0, "too_close_to_tell": 1}, "mean_difference": -7.79, "mean_absolute_difference_as_percent_of_the_mean_size": 7.8, "mean_absolute_difference_in_changes_between_members_as_percent_of_their_mean_size": 9.3}, "r²SCAN against HSE06": {"on_each_member's_sign": {"agree": 9, "disagree": 0}, "on_each_pair's_order": {"agree": 35, "disagree": 0, "too_close_to_tell": 1}, "mean_difference": 21.0, "mean_absolute_difference_as_percent_of_the_mean_size": 20.2, "mean_absolute_difference_in_changes_between_members_as_percent_of_their_mean_size": 23.0}, "PBEsol against HSE06": {"on_each_member's_sign": {"agree": 9, "disagree": 0}, "on_each_pair's_order": {"agree": 34, "disagree": 1, "too_close_to_tell": 1}, "mean_difference": -25.7, "mean_absolute_difference_as_percent_of_the_mean_size": 25.8, "mean_absolute_difference_in_changes_between_members_as_percent_of_their_mean_size": 30.9}}}, {"quantity": "the principal hyperfine coupling of ²⁹Si, for the shell and along the axis where it's largest in HSE06, in MHz", "methods_and_checks": ["These are calculated by DFT in VASP, in HSE06, a dielectric-dependent PBE0, r²SCAN and PBEsol, all at HSE06's static structure, with no spin–orbit coupling. Even in the hybrids, a small isotropic part can be off by tens of per cent or more for that reason, as each record's tests on radicals show. Each cell has one k-point. For the same spin density a coupling goes as 1/S. Against measured couplings, HSE06's median error in size was 7% for nuclei other than transition-metal guests' own, which passed our check, and 39% for those, which missed it: d³ and d⁵ ions were too small, and the d⁷ and d⁸ ions of Co, Ni and Cu too large."], "members": [{"member": "Be_Si, S = 1/2", "note": "on the hexagonal site of Si and the quasi-cubic site of Si. In PBEsol this coupling differs between the one k-point and a mesh by 11% of the larger.", "HSE06": 30.6, "DD-PBE0": 27.2, "r²SCAN": 28.8, "PBEsol": 19.2}, {"member": "C_Si, S = 1/2", "note": "on the quasi-cubic site of Si and the quasi-cubic site of Si; never the lowest charge. In PBEsol this coupling differs between the one k-point and a mesh by 32% of the larger.", "HSE06": -72.1, "DD-PBE0": -71.0, "r²SCAN": -75.8, "PBEsol": -67.7}, {"member": "C_i, S = 1/2", "note": "on the hexagonal site of Si. In PBEsol this coupling differs between the one k-point and a mesh by 17% of the larger.", "HSE06": -52.3, "DD-PBE0": -53.5, "r²SCAN": -52.9, "PBEsol": -56.9}, {"member": "Mg_Si, S = 1/2", "note": "on the quasi-cubic site of Si and the quasi-cubic site of Si", "HSE06": 32.0, "DD-PBE0": 27.7, "r²SCAN": 28.7, "PBEsol": 17.8}, {"member": "O_i, S = 1/2", "note": "on the hexagonal site of Si; never the lowest charge. In PBEsol this coupling differs between the one k-point and a mesh by 23% of the larger.", "HSE06": -31.8, "DD-PBE0": -32.3, "r²SCAN": -31.0, "PBEsol": -34.8}, {"member": "Ti_Si, S = 1/2", "note": "on the quasi-cubic site of Si and the quasi-cubic site of Si; the PAW file's error in its metal's a is large", "HSE06": -37.3, "DD-PBE0": -38.8, "r²SCAN": -38.9}, {"member": "V_Si, S = 1", "note": "on the quasi-cubic site of Si and the quasi-cubic site of Si. In PBEsol this coupling differs between the one k-point and a mesh by 20% of the larger.", "HSE06": -19.2, "DD-PBE0": -21.2, "r²SCAN": -23.6, "PBEsol": -26.6}, {"member": "v_C, S = 1/2", "note": "on the quasi-cubic site of C and the quasi-cubic site of Si", "HSE06": -546.0, "DD-PBE0": -519.0, "r²SCAN": -577.0, "PBEsol": -459.0}, {"member": "v_Si, S = 3/2", "note": "on the hexagonal site of Si and the quasi-cubic site of Si; another state is close", "HSE06": 10.6, "DD-PBE0": 9.58, "r²SCAN": 10.5, "PBEsol": 7.79}]}]}